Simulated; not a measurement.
{"formula": "Sc7RhCl12", "space_group": "R-3", "property": "Bader charges", "method": {"name": "r²SCAN, with Bader's analysis of the density", "program": "our DFT code", "known_error": "In our tests on over 100 crystals, our DFT code's and VASP's mean charges of an element differed by 0.01 e in the median, and by about 0.3 e at most, in perchlorates, where our DFT code's match a calculation with all the electrons."}, "notes": ["A Bader charge is not an oxidation state: in a salt it's usually smaller, and in an alloy it also counts how the atoms share the space.", "Our own script averages the atoms' charges, and gives any maximum of the density on a bond between two like atoms of a non-metal or metalloid to those atoms.", "Electrons between the atoms, as in an electride, count as an atom's unless the density has a maximum there.", "The remaining notes are on the crystal's structure and ground state.", "Without a U, r²SCAN can turn an insulating oxide or halide with moments into a metal.", "r²SCAN can give a metal moments that are too large, or that the real one lacks, and can choose the wrong order."], "caution": "The crystal's structure or ground state is in some doubt; see the notes after the results.", "values": {"mean_charges_e": {"Sc": 1.7, "Rh": -2.6, "Cl": -0.78}, "mean_basin_volumes_Å3": {"Sc": 11.1, "Rh": 30.5, "Cl": 30.1}}, "structure": {"cell": {"a": 13.388, "c": 9.138}, "sites": [["Sc", "3a", 0, 0, 0], ["Sc", "18f", 0.0447, 0.1702, 0.3442], ["Rh", "3b", 0, 0, 0.5], ["Cl", "18f", 0.0236, 0.5845, 0.1579], ["Cl", "18f", 0.048, 0.1747, 0.8371]], "relaxed_in": "r²SCAN", "starting_structure": "a guess, made by putting other elements into another crystal's structure, and relaxing or resizing it with learned potentials"}, "ground_state": {"method": "r²SCAN", "program": "our DFT code", "energy_above_hull_meV_per_atom": 15, "magnetic_order": "ferrimagnetic", "kind_of_order_is_decided_in_this_method": false}, "notes_on_the_results": {"notes": ["The remaining notes are on the crystal's structure and ground state.", "The magnetic order is undecided, since the lowest states are too close to rank with confidence.", "A distortion to a lower symmetry strains the crystal by up to 0.7% and shifts atoms by up to 0.06 Å, which is averaged out in the structure that is given."]}, "run_times": {"this_property": ["Our DFT code, r²SCAN single point with Bader charges (40 atoms, 108 k-points, spin-polarised): 10 min on 16 vCPUs (Intel Xeon)."]}}